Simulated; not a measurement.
{"what": "One Ar atom of 50 eV hits a rearranged form of amorphous SiO₂ with F, along the normal, as an ion from a plasma would", "aimed_at": "a point 0.1 Å from the middle of the widest gap between the top atoms", "series": "Other records change one of the energy, the projectile, the angle, the aim and the surface.", "method": "Born–Oppenheimer dynamics on r²SCAN forces from plane-wave PAW DFT in VASP, at a cutoff of 400 eV, with the PAW files O_GW_new, Si_GW, H_GW, F_GW_new and Ar_GW, the Γ point, Gaussian smearing of 0.08 eV and no dipole correction. Our script moved the atoms by velocity Verlet, with a varying time step. The slab was relaxed in r²SCAN, to forces of 0.12 eV/Å, and starts at rest, with no thermal or zero-point motion. The Ar arrives as a neutral atom with 50 eV far from the surface, and stands for an ion that has been neutralised on its way in. The atoms at the slab's back are on weak springs, with friction and a mass of at least 16 daltons, so that they take up the shock as a deep solid would. Atoms over 6.8 Å to the side of the first contact have a weaker friction, which takes up what would have spread sideways, unless the projectile has touched them or they're off their sites. Spin-polarised states are tried as atoms come loose. They're also tried every 70 steps while a bond is broken. From 482 fs on, up to 32 more trials come every four steps while a recoil of B, C, N, O, S, Se, Mo or W that has been torn from its bonds has no moment, or has come back with a high spin (when a lower one is tried), and up to 20 of them every ten steps while a bond is broken and there's no spin. A torn recoil counts as loose. If a trial's state is lower, and the atom or group that gains the moment is loose, that gets the difference back as motion, having been pulled back by too high a state. Otherwise the difference is lost. Whatever comes clear of the slab is taken out of the cell, and its energy is corrected for the rest of its way by calculating it and the slab apart. The run ends 60 fs after the last atom had 1 eV or was on its way out, or at a limit of time or steps. It goes on for up to 510 fs after the hardest collision while a halogen, or a projectile heavier than He, is driven in and most of the energy is potential, since it may then rebound. This one first stopped at 254 fs, and was continued in case a displaced atom had been slow only at its turning point. If a bond has changed, an atom other than H is over 2 Å from its place, or the slab has gained or lost an atom, it's then relaxed with its back held, which is a sudden quench.", "surface": "The slab was cut from a glass that the learned potential PET-MAD-S 1.6 quenched from the melt, and that r²SCAN+rVV10 relaxed to zero stress. Its lower part is held, and the cut bonds there are capped with H or OH. That potential chose which silanols to condense, and annealed the top, and r²SCAN+rVV10 then chose among several forms. F took the place of every silanol's OH, and one Si bears two. This is one patch of 1.5 nm² of one glass, whose sites differ from each other and from other patches'. It has strained small rings, and hollows about 5 Å deep. Its highest filled level lies at its back. All that, and any count in its name, describes the surface as it was first made. A further search with nothing added, on learned potentials and then in DFT, found a rearranged form, which is the start here. Its energy against the first, in eV a cell, is -1.61 in r²SCAN+rVV10, -1.81 in RPBE and -1.60 in rev-vdW-DF2. Back bonds broken: 3 Si–O. New ones: 3 Si–O. A real surface needn't have this form. For this impact it was repeated sideways, to 2 times the area. The cell is Si₅₈O₁₀₈F₁₂H₁₂, over 290 Å², and 10.7 Å thick. Here only 38 atoms count as its back, and the rest are free.", "known_errors": "This is one trajectory, and no yield or mean. The first collision changes smoothly with the aim and the energy, but what leaves and what damage stays can change wholly with a shift of a few tenths of an Å, as a real surface's vibrations would bring. The surface is undamaged, where one under a plasma is soon disordered. The electrons stay in their ground state, so an ion's neutralisation energy and any heating of the electrons are left out. Along the part of its path that lies no more than 1 Å outside the slab, Lindhard and Scharff's formula puts the projectile's loss to them at 3.2 eV (6% of its energy), which is only a rough guide for so slow an atom, and ignores the slab's gap, which should lessen it. The usual cells' sizes and frictions were tested with the learned potential NEP89 and a ZBL repulsion, on 780 impacts of Ar at 25 to 75 eV on 13 surfaces, against cells of about 800 to 1,500 atoms, which for the amorphous ones were wider but no deeper. The projectile's fate was the same in 97%, and the energy that it kept differed by a mean 0.4% of the impact's. Where either cell lost an atom off its top, both lost as many in about 70%. The counts of broken bonds differed by 28% of their mean. This sort of impact hasn't been checked against measurements.", "doubts": ["Some of these results are doubtful; see the notes after them."], "depths": "Depths count down from the host's top, which is the highest atom of its own elements in the slab at rest, outside any loose molecule, and are negative above that. Bonds are judged by distance.", "first_atoms_near_the_line_of_flight_in_r²SCAN": [{"atom": "F", "depth_Å": 0.51, "off_the_line_by_Å": 1.84, "bonded_to": "1 Si", "its_shortest_bond_Å": 1.58, "Bader_charge_e": -0.83}, {"atom": "O", "depth_Å": 1.22, "off_the_line_by_Å": 1.56, "bonded_to": "2 Si", "its_shortest_bond_Å": 1.61, "Bader_charge_e": -1.6}, {"atom": "Si", "depth_Å": 1.35, "off_the_line_by_Å": 1.93, "bonded_to": "3 O and 1 F", "its_shortest_bond_Å": 1.58, "Bader_charge_e": 3.24}, {"atom": "O", "depth_Å": 3.6, "off_the_line_by_Å": 1.29, "bonded_to": "2 Si", "its_shortest_bond_Å": 1.62, "Bader_charge_e": -1.62}], "outcome_in_r²SCAN": "The Ar is still trapped at the end, and once relaxed lies 5.8 Å beneath the host's top, 2.42 Å from the nearest O. Nothing leaves within 553 fs. Once relaxed, the slab's remaining atoms are within 0.9 Å of their places, and no bond between them is broken or new.", "the_trajectory_in_r²SCAN": {"fs": 553, "steps": 253, "the_projectile's_greatest_depth_Å": 6.67, "its_closest_approaches_Å": {"F": 1.97, "O": 1.57, "Si": 1.72}, "greatest_kinetic_energy_of_one_of_the_slab's_atoms_eV": {"O": {"in_the_trajectory": 10.28, "from_a_head-on_collision_of_two_free_atoms": 40.84}, "Si": {"in_the_trajectory": 2.79, "from_a_head-on_collision_of_two_free_atoms": 48.48}, "F": {"in_the_trajectory": 1.36, "from_a_head-on_collision_of_two_free_atoms": 43.68}}, "where_the_energy_is_at_the_end_eV": {"the_motion_of_all_that_left": 0.0, "the_motion_of_all_that_stayed": 9.19, "potential_energy": 13.04, "taken_up_by_friction": 29.4, "lost_by_the_total's_error": -1.62}, "some_steps": {"columns": ["fs", "the projectile's depth, Å", "its kinetic energy, eV", "its nearest atom, Å", "the slab's kinetic energy, eV", "the potential energy, eV"], "rows": [[0.8, -2.16, 50.02, "F 3.25", 0.0, -0.02], [5.0, -1.51, 49.92, "F 2.74", 0.0, 0.08], [9.2, -0.87, 49.15, "F 2.30", 0.01, 0.83], [13.5, -0.22, 46.3, "F 2.02", 0.17, 3.53], [17.9, 0.43, 41.73, "O 1.86", 1.44, 6.84], [22.5, 1.06, 40.25, "O 1.95", 4.26, 5.49], [27.2, 1.69, 40.45, "O 2.32", 5.34, 4.2], [31.9, 2.3, 37.43, "O 1.96", 4.65, 7.93], [41.7, 3.35, 17.63, "O 1.58", 11.7, 20.74], [61.8, 4.57, 8.07, "O 2.07", 16.35, 25.63], [180.7, 6.55, 0.54, "O 2.47", 15.94, 27.41], [335.5, 5.95, 0.38, "O 2.45", 13.02, 20.06], [539.3, 5.99, 0.08, "O 2.42", 9.59, 13.09]]}}, "the_hardest_collision": {"about": "The step with the greatest force on the projectile, before anything had left. Its potential energy counts from the slab at rest and the projectile far away, and is a single point in each method on r²SCAN's structures.", "fs": 41.7, "depth_Å": 3.35, "nearest_atom": "O", "distance_Å": 1.58, "r²SCAN_force_eV_per_Å": 31.8, "the_projectile's_kinetic_energy_eV": 17.63, "potential_energy_eV": {"r²SCAN": 20.74, "r²SCAN+rVV10": 20.49, "PBEsol": 19.52, "RPBE": 21.0}, "the_methods'_spread": "1.48 eV, which is 3% of the impact's energy"}, "afterwards": {"about": "The slab was relaxed in r²SCAN to forces of 0.06 eV/Å, which can leave a few tenths of an eV of strain. The lasting energy is that of this slab over the untouched slab's and the free projectile's. The other methods' are single points on r²SCAN's structures.", "lasting_energy_eV (negative is downhill)": {"r²SCAN": 3.67, "r²SCAN+rVV10": 3.54, "PBEsol": 3.31, "RPBE": 4.06}, "methods_on_its_sign": "they agree", "the_projectile's_place": "1.09 -1.23 -5.81"}, "starting_structure": {"about": "36 atoms at and beneath the first contact, relaxed in r²SCAN. All places are in Cartesian Å, with x and y from the aim, and z from the host's top. The line of flight crosses x = y = 0 at z = -0.43.", "cell": [[11.864, 12.041, 0.0], [-12.232, 12.041, 0.0], [0.0, 0.0, 24.7]], "r²SCAN_gap_on_these_k-points_eV": 6.52, "atoms": ["F -3.47 -3.41 0.84", "F 4.38 -0.66 0.21", "F 0.69 4.68 0.00", "Si -4.07 -2.71 -0.43", "F -0.52 -1.76 -0.51", "O -3.09 -1.49 -0.82", "O 2.31 3.04 -1.17", "O -1.46 0.58 -1.22", "O 4.26 -2.74 -1.27", "Si 0.91 3.88 -1.33", "Si -1.64 -1.02 -1.35", "Si 3.90 2.93 -1.49", "O -0.38 2.92 -1.55", "O 4.41 1.49 -2.00", "Si -1.22 1.77 -2.29", "O 0.96 4.95 -2.56", "O -2.67 2.32 -2.78", "O -1.50 -1.39 -2.91", "O 2.97 -4.13 -3.13", "O 0.83 -2.51 -3.39", "O -0.38 1.24 -3.60", "Si -3.98 2.33 -3.73", "O 2.16 0.36 -3.85", "O 1.62 2.88 -3.90", "Si -0.59 -2.09 -4.04", "Si 1.39 4.47 -4.05", "Si 2.20 -3.07 -4.07", "O 4.83 0.20 -4.27", "O 3.32 -1.94 -4.32", "Si 1.05 1.44 -4.33", "O -1.47 -3.37 -4.56", "Si 3.37 -0.37 -4.67", "O -3.58 1.78 -5.20", "O -0.40 -1.09 -5.33", "O 0.97 1.39 -5.97", "Si -1.46 -0.90 -6.58"]}, "notes_on_the_results": {"doubts": ["The total energy rose by up to 1.69 eV (3% of the impact's energy)."]}, "run_times": ["r²SCAN relaxation in VASP, 2 runs (190 atoms): 3,731 to 4,796 s each on 32 vCPUs (AMD EPYC, Intel Xeon).", "single points of a free atom or molecule in VASP, in several spin states (r²SCAN) (1 atoms): 32 s on 16 vCPUs (AMD EPYC).", "a leg of a r²SCAN trajectory in VASP, 9 runs (191 atoms): 5,447 to 7,602 s each on 32 vCPUs (AMD EPYC, Intel Xeon).", "r²SCAN relaxation in VASP, after an impact, 3 runs (191 atoms): 5,841 to 12,726 s each on 32 vCPUs (AMD EPYC).", "single points in VASP (r²SCAN, r²SCAN+rVV10, PBEsol, RPBE), 3 runs (190 to 191 atoms): 579 to 1,447 s each on 32 vCPUs (AMD EPYC).", "single points of a free atom or molecule in VASP, in several spin states (r²SCAN, r²SCAN+rVV10, PBEsol, RPBE) (1 atoms): 54 s on 16 vCPUs (AMD EPYC).", "r²SCAN single point in VASP, with Bader's charges by critic2 (190 atoms): 680 s on 32 vCPUs (AMD EPYC)."]}